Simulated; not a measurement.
{"formula": "SmLuS3", "space_group": "Cmcm", "property": "orbital make-up of the electronic states", "method": {"name": "r²SCAN, with Löwdin's projections of the states", "program": "our DFT code", "known_error": "In our tests on 61 crystals, our DFT code and VASP agreed within 0.05 eV on a centre and 1 point on a share nine times in ten, but another choice of orbitals often changes a share by 10 to 60% of itself, and typically moves a centre by 0.1 eV, or by 0.3 for an early metal's d and 0.7 for a metal's p."}, "notes": ["Our DFT code projects the states on free atoms' orbitals, made orthogonal by Löwdin's method, and our own script averages over energy, so counts and shares are approximate.", "A shell's centre is the mean energy of the middle 80% of its filled states, over all its element's atoms, and its marks are the means around their 10% and 90% points. Its count includes its share of the bonds, so a formally empty shell has one too.", "The shares of the highest filled and the lowest empty state are means over any states that are degenerate with them. Those within 0.3 eV can differ, since a flatter band nearby can outweigh that state.", "The rest of the states lies in shells that aren't named, such as most elements' outer s, or in no orbital, as between the atoms. Most metals' empty p shells aren't projected on, so their neighbours' counts and shares take in part of that weight.", "The d shells of Sm and Lu are wide enough to take in part of the neighbours' states, so their weight in the filled states can be too high.", "r²SCAN puts Lu's filled 4f levels too high, so their centre is too shallow.", "These states are calculated without spin–orbit coupling, which would split Lu 4f.", "The remaining notes are on the crystal's structure and ground state.", "Sm is calculated as trivalent, with its 4f electrons held in the core, so their moment and levels are left out. Its PAW file is pslibrary's, regenerated with an added f projector that was set by agreement with VASP.", "Sm's empty 4f level may really lie below the conduction band, and narrow the gap."], "caution": "The crystal's structure or ground state is in some doubt; see the notes after the results.", "structure": {"cell": {"a": 3.828, "b": 12.49, "c": 9.435}, "sites": [["Sm", "4c", 0, 0.2524, 0.25], ["Lu", "4a", 0, 0, 0], ["S", "4c", 0, 0.911, 0.25], ["S", "8f", 0, 0.3575, 0.5649]], "relaxed_in": "r²SCAN", "starting_structure": "a guess, made by putting other elements into another crystal's structure, and relaxing or resizing it with learned potentials"}, "values": {"filled_shells": {"Sm 5d": {"electrons_per_atom": 1.8, "centre_eV": null, "lower_mark_eV": null, "upper_mark_eV": -1.4}, "Lu 5d": {"electrons_per_atom": 1.9, "centre_eV": null, "lower_mark_eV": null, "upper_mark_eV": -1.5}, "Lu 4f": {"electrons_per_atom": 14.0, "centre_eV": -4.15, "lower_mark_eV": -4.2, "upper_mark_eV": -4.1}, "S 3p": {"electrons_per_atom": 4.7, "centre_eV": -2.4, "lower_mark_eV": -4.0, "upper_mark_eV": -1.0}}, "shares_within_0.3_eV_of_the_valence_band_top_percent": {"S 3p": 93, "Lu 5d": 3, "Lu 4f": 1, "Sm 5d": 1, "the rest": 2}, "shares_within_0.3_eV_of_the_conduction_band_bottom_percent": {"Sm 5d": 45, "Lu 5d": 39, "S 3p": 10, "the rest": 6}, "shares_of_the_highest_filled_state_percent": {"S 3p": 96, "Lu 4f": 1, "Sm 5d": 1, "the rest": 2}, "shares_of_the_lowest_empty_state_percent": {"Sm 5d": 45, "Lu 5d": 41, "S 3p": 9, "the rest": 6}}, "ground_state": {"method": "r²SCAN", "program": "our DFT code", "energy_above_hull_meV_per_atom": 0, "magnetic_order_without_4f_moments": "none"}, "notes_on_the_results": {"notes": ["Part of Sm 5d lies far down, among the s bands, which pull its lower mark down to −11.3 eV, and can pull its centre too, which comes out at −3.51 eV, so neither is given as a value.", "Part of Lu 5d lies far down, among the s bands, which pull its lower mark down to −12.1 eV, and can pull its centre too, which comes out at −4.20 eV, so neither is given as a value.", "Energies are from the valence-band top, and states are counted down to −12 eV, or −17 for Sm 5d, Lu 5d and S 3p. A shell may have gaps between its marks, so its centre is a mean and needn't be a level. Weight in a distant band can pull a mark far out, and the centre too.", "The remaining notes are on the crystal's structure and ground state.", "Learned potentials relaxed some other structures of this formula and put them higher, and DFT didn't calculate them, so one may still be lower.", "At its size, the gap in r²SCAN is typically 20 to 40% too narrow, by our tests, and can be under half the real one."]}, "run_times": {"this_property": ["Our DFT code, r²SCAN single point with density of states (10 atoms, 147 k-points, 1,350-point k-mesh for the density of states): 44 s on 16 vCPUs (Intel Xeon)."]}}